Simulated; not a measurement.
{"property": "segregation of a dopant, solute or vacancy to a planar fault", "host": "GaN", "host_structure": "wurtzite", "fault": "prismatic stacking fault on (1 1 -2 0), with a shift of 1/2[1 -1 0 1]", "guest": "Te on a site of N, at a charge of +1", "series": ["Guests on sites of N at the prismatic stacking fault on (1 1 -2 0), with a shift of 1/2[1 -1 0 1] in wurtzite GaN"], "definition": "A segregation energy is that of the cell with the guest at a site, less that with it at the reference, 12.0 Å from the fault's middle. A negative one means that the fault binds the guest. The cell has a uniform background of opposite charge, and no free carriers. The record is for this charge alone, which needn't be the stable one.", "method": "r²SCAN, with plane waves and PAW, in a fixed periodic cell of 240 sites, in which the faults lie 24 Å apart and the guest 10.4 Å from its images. The learned potential PET-MAD, which knows no charge, relaxed 24 starts, with the guest or its neighbours pushed off each site. r²SCAN relaxed every atom, from each ideal site and from a form off it, shaken and without symmetry. The plane waves faded out smoothly about a cutoff of 510 eV, with Gaussian smearing of 0.01 eV, and energies are taken to zero width. The k-mesh was 2×2×1, shifted off Γ. The DFT code's search for lower electronic states ran on each final structure, and included magnetic ones. HSE06 and PBEsol repeated the main sites as single points on r²SCAN's structures, at 480 and 480 eV. The structures were scaled by 1.000 for PBEsol, which brings the pure host to that functional's own volume. There is no spin–orbit coupling, and no vibration or temperature. Neighbours are listed out to 2.37 Å, or to 1.22 times the nearest one's distance if that is more.", "known_errors": "No segregation energy has been checked against a measurement. Wider or longer cells moved ten guests' energies by 0.003 eV (3%) on average, and at most by 0.019. A search with about three times the starts, and harder shakes, changed one of 32 cases drawn at random by over 0.01 eV: an interstitial H, by 0.08. None of those guests had a lone pair.", "segregation_energy_on_the_site_nearest_the_fault's_middle_eV": {"r2SCAN": -0.904, "HSE06": -0.871, "PBEsol": -0.897}, "agreement": "The methods agree on the sign. They span 0.033, or 4% of their mean size.", "sites": [{"height_ang": -0.92, "segregation_energy_eV": {"r2SCAN": -0.904, "HSE06": -0.871, "PBEsol": -0.897}, "r2SCAN": {"without_the_guest": {"neighbours_ang": "1 Ga at 1.902, 1 Ga at 1.942, 1 Ga at 1.960, 1 Ga at 2.017", "bader_charge_e": -1.67}, "neighbours_ang": "2 Ga at 2.439, 1 Ga at 2.489, 1 Ga at 2.803, 1 N at 2.962", "move_off_the_site_ang": 0.72, "bader_charge_e": -0.72, "gap_on_a_mesh_that_misses_the_band_edges_eV": 2.99}}, {"height_ang": -2.49, "segregation_energy_eV": {"r2SCAN": 0.321, "HSE06": 0.342, "PBEsol": 0.318}, "r2SCAN": {"without_the_guest": {"neighbours_ang": "1 Ga at 1.914, 1 Ga at 1.936, 2 Ga at 1.947", "bader_charge_e": -1.66}, "neighbours_ang": "1 Ga at 2.381, 1 Ga at 2.424, 1 Ga at 2.436, 1 Ga at 2.444", "move_off_the_site_ang": 0.08, "bader_charge_e": -0.64, "gap_on_a_mesh_that_misses_the_band_edges_eV": 3.06}}, {"height_ang": -4.07, "segregation_energy_eV": {"r2SCAN": -0.056}, "r2SCAN": {"without_the_guest": {"neighbours_ang": "2 Ga at 1.944, 2 Ga at 1.953", "bader_charge_e": -1.67}, "neighbours_ang": "2 Ga at 2.430, 2 Ga at 2.450", "move_off_the_site_ang": 0.06, "bader_charge_e": -0.69, "gap_on_a_mesh_that_misses_the_band_edges_eV": 3.06}}, {"height_ang": -5.66, "segregation_energy_eV": {"r2SCAN": -0.021}, "r2SCAN": {"without_the_guest": {"neighbours_ang": "3 Ga at 1.946, 1 Ga at 1.954", "bader_charge_e": -1.67}, "neighbours_ang": "3 Ga at 2.433, 1 Ga at 2.450", "move_off_the_site_ang": 0.05, "bader_charge_e": -0.68, "gap_on_a_mesh_that_misses_the_band_edges_eV": 3.07}}, {"height_ang": -10.44, "segregation_energy_eV": {"r2SCAN": 0.002}, "r2SCAN": {"without_the_guest": {"neighbours_ang": "3 Ga at 1.946, 1 Ga at 1.953", "bader_charge_e": -1.67}, "neighbours_ang": "3 Ga at 2.432, 1 Ga at 2.449", "move_off_the_site_ang": 0.06, "bader_charge_e": -0.68, "gap_on_a_mesh_that_misses_the_band_edges_eV": 3.04}}, {"height_ang": 12.03, "role": "the reference", "stands_at_eV": 0.0, "r2SCAN": {"without_the_guest": {"neighbours_ang": "3 Ga at 1.946, 1 Ga at 1.953", "bader_charge_e": -1.67}, "neighbours_ang": "3 Ga at 2.432, 1 Ga at 2.449", "move_off_the_site_ang": 0.06, "bader_charge_e": -0.68, "gap_on_a_mesh_that_misses_the_band_edges_eV": 3.04}}], "clean_fault_r2SCAN": {"energy_mJ_per_m2": 1021, "expansion_along_the_normal_ang": 0.185, "volume_for_each_site_ang3": 11.47}, "perfect_crystal_r2SCAN": {"space_group": "P6_3mc (186)", "unstrained_cell_to_which_the_indices_refer": {"a_ang": 3.184, "b_ang": 3.184, "c_ang": 5.184, "alpha": 90.0, "beta": 90.0, "gamma": 120.0}, "bulk_modulus_at_fixed_shape_and_sites_GPa": 197, "unstrained_gap_eV": 2.37}, "structures_r2SCAN": {"about": "The atoms are those nearest the guest, in Å from it, with z along the fault's normal.", "cell_ang": [[10.369, 0.0, 0.0], [0.0, 11.029, 0.0], [-2.592, 0.0, 24.063]], "at_a_height_of_-0.92_ang": ["Te 0.000 0.000 0.000", "Ga -0.889 -0.962 2.057", "Ga -0.861 0.440 -2.242", "Ga 2.375 -0.699 -0.264", "Ga -0.746 -2.695 -0.192", "N -0.055 2.189 -1.996", "Ga -0.689 2.964 -0.316", "N -0.052 -2.698 1.628", "N 2.666 -0.735 1.662", "N 2.644 0.232 -1.903", "N -0.057 2.911 1.578", "N -2.752 -0.763 1.681", "N -0.047 0.156 3.315", "N -2.736 0.220 -1.900", "Ga -3.260 -0.712 -0.260", "Ga 1.904 2.045 -1.875", "N -0.049 -0.681 -3.527", "Ga 1.919 -2.581 1.601"], "at_the_reference": ["Te 0.000 0.000 0.000", "Ga -0.854 -2.276 0.000", "Ga -0.857 1.122 1.981", "Ga -0.857 1.122 -1.981", "Ga 2.449 -0.008 0.000", "Ga -3.258 -0.008 0.000", "N 2.649 0.943 -1.657", "N 2.649 0.943 1.657", "N 2.648 -1.919 0.000", "N -0.060 2.838 1.668", "N -0.060 2.838 -1.668", "N -0.060 -2.859 1.643", "N -0.060 -2.859 -1.643", "N -0.058 0.004 3.310", "N -0.058 0.004 -3.310", "N -2.745 0.941 1.656", "N -2.745 0.941 -1.656", "N -2.744 -1.916 0.000"]}, "run_times": ["r²SCAN relaxation of the perfect crystal, in the DFT code (4 atoms): 12 s on 8 vCPUs (AMD EPYC).", "a search of a boundary's structures on the learned potential PET-MAD (60 atoms): 46 s on 16 vCPUs (AMD EPYC).", "r²SCAN relaxation of a fault, with single points of it and of the perfect crystal, in the DFT code (60 atoms): 368 s on 16 vCPUs (AMD EPYC).", "a search of a guest's sites and forms on the learned potential PET-MAD (240 atoms): 178 s on 16 vCPUs (Intel Xeon).", "r²SCAN runs of the wide cell without a guest, in the DFT code, 2 runs (240 atoms): 27 to 142 s each on 16 vCPUs (AMD EPYC).", "r²SCAN relaxation and single point of a guest at one site, in the DFT code, 12 runs (240 atoms): 551 to 993 s each on 16 vCPUs (AMD EPYC, Intel Xeon).", "HSE06 single points on r²SCAN's structures, in the DFT code (240 atoms): 5,455 s on 32 vCPUs (AMD EPYC 9755).", "PBEsol search for the perfect crystal's volume, in the DFT code (4 atoms): 4 s on 8 vCPUs (AMD EPYC).", "PBEsol single points on r²SCAN's structures, in the DFT code, 3 runs (240 atoms): 363 to 824 s each on 16 vCPUs (Intel Xeon, Intel Xeon Platinum 8124M)."]}